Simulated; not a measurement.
{"formula": "CaY2F8", "space_group": "C2/m", "property": "orbital make-up of the electronic states", "method": {"name": "r²SCAN, with Löwdin's projections of the states", "program": "our DFT code", "known_error": "In our tests on 61 crystals, our DFT code and VASP agreed within 0.05 eV on a centre and 1 point on a share nine times in ten, but another choice of orbitals often changes a share by 10 to 60% of itself, and typically moves a centre by 0.1 eV, or by 0.3 for an early metal's d and 0.7 for a metal's p."}, "notes": ["Our DFT code projects the states on free atoms' orbitals, made orthogonal by Löwdin's method, and our own script averages over energy, so counts and shares are approximate.", "A shell's centre is the mean energy of the middle 80% of its filled states, over all its element's atoms, and its marks are the means around their 10% and 90% points. Its count includes its share of the bonds, so a formally empty shell has one too.", "What a shell has below the lowest energy that is counted, as in the 2s bands of N, O and F, is left out, so its count can be short.", "Energies are from the valence-band top, and states are counted down to −12 eV. A shell may have gaps between its marks, so its centre is a mean and needn't be a level. Weight in a distant band can pull a mark far out, and the centre too.", "The shares of the highest filled and the lowest empty state are means over any states that are degenerate with them. Those within 0.3 eV can differ, since a flatter band nearby can outweigh that state.", "The rest of the states lies in shells that aren't named, such as most elements' outer s, or in no orbital, as between the atoms. Most metals' empty p shells aren't projected on, so their neighbours' counts and shares take in part of that weight.", "The empty d shell of Ca is projected on for the shares, and not for the counts.", "The d shells of Ca and Y are wide enough to take in part of the neighbours' states, so their weight in the filled states can be too high.", "The remaining notes are on the crystal's structure and ground state.", "The gap of a halide in r²SCAN is typically 25 to 35% too narrow, by our tests."], "structure": {"cell": {"a": 6.805, "b": 10.029, "c": 4.189, "beta": 103.78}, "sites": [["Ca", "2a", 0, 0, 0], ["Y", "4h", 0, 0.3195, 0.5], ["F", "4g", 0, 0.2354, 0], ["F", "4i", 0.3676, 0, 0.1954], ["F", "8j", 0.1918, 0.1327, 0.5813]], "relaxed_in": "r²SCAN", "starting_structure": "a guess, made by putting other elements into another crystal's structure, and relaxing or resizing it with learned potentials"}, "values": {"filled_shells": {"Y 4d": {"electrons_per_atom": 0.9, "centre_eV": -2.31, "lower_mark_eV": -3.0, "upper_mark_eV": -1.0}, "F 2p": {"electrons_per_atom": 5.6, "centre_eV": -1.44, "lower_mark_eV": -2.8, "upper_mark_eV": -0.3}}, "shares_within_0.3_eV_of_the_valence_band_top_percent": {"F 2p": 98, "Y 4d": 1, "the rest": 1}, "shares_within_0.3_eV_of_the_conduction_band_bottom_percent": {"Y 4d": 72, "F 2p": 4, "Ca 3d": 1, "the rest": 23}, "shares_of_the_highest_filled_state_percent": {"F 2p": 100}, "shares_of_the_lowest_empty_state_percent": {"Y 4d": 62, "F 2p": 2, "Ca 3d": 1, "the rest": 35}}, "ground_state": {"method": "r²SCAN", "program": "our DFT code", "energy_above_hull_meV_per_atom": 64, "magnetic_order": "none"}, "run_times": {"this_property": ["Our DFT code, r²SCAN single point with density of states, 2 runs (11 atoms, 150 k-points, 1,400-point k-mesh for the density of states): 13 to 16 s each on 16 vCPUs (AMD EPYC).", "Of these, the runs added for the analysis of the shells (methods run: r²SCAN) used 3.5 vCPU-minutes.", "Of these, the runs added for the analysis of the band edges (methods run: r²SCAN) used 4.3 vCPU-minutes.", "A calculation may also rest on runs that weren't added for it."]}}